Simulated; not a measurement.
{"material": "R-3m RbTbSe₂(10-14) on Pnma SnSe(100)", "family": "junctions of semiconductors and insulators", "design": {"substrate": "SnSe", "film": "RbTbSe2", "fit": 1}, "method": "One abrupt interface between two stoichiometric slabs in vacuum, at 0 K, with the film strained to the substrate. Each crystal was relaxed beforehand in r²SCAN+rVV10 in VASP. The learned potential PET-MAD ranked its faces and endings, and with D3 chose the arrangement, and but for a ferromagnet set the film's thinning and inner displacements and each slab's far face, which DFT holds as they are. r²SCAN+rVV10 in our DFT code (PAW, 480 eV, dipole correction) relaxed up to 6 Å on each side of the interface, and the same atoms of each slab alone, for up to three pairs of endings. The values are those of the pair with the highest work of separation less what its two cuts cost in the potential. Band edges are those of the unstrained bulk crystals in HSE06, plus any spin–orbit shift from r²SCAN in VASP, lined up by the atoms' potentials in each slab's middle, and followed to the interface along any field there.", "check_against_measurements": {"summary": "The valence offsets were compared with published measurements on 103 pairs, whatever face was measured, and the conduction offsets on 40, many of them derived from measured gaps. They were 0.91 and 0.93 eV off (root mean square). Half of the valence offsets were within 0.38 eV, but 19 missed by over 1 eV, and the worst by 3.9 eV. Sorted afterwards, those with a face that is said to be made neutral by a partly filled plane, or with a warning of a field, did no better than predicting no change, and those with a gap of over 6 eV were about 1.2 eV off. The work and the dipole are unchecked. About a fifth of the library was added after this comparison: most of its magnets, ordered alloys and semimetals, every crystal of over 24 atoms, and those with Pr, Nd or a noble gas.", "properties": {"valence offset": {"bar": "missed, with a mean error in a change of 0.92 eV, against a bar of 0.35 and 1.76 for predicting no change", "least_change_taken_as_resolved": "0.95 eV"}, "conduction offset": {"bar": "missed, with a mean error in a change of 0.70 eV, against a bar of 0.35 and 1.42 for predicting no change", "least_change_taken_as_resolved": "0.95 eV"}}}, "known_limit": "Where our DFT code holds a lanthanide's 4f shell in the core, it uses pslibrary's PAW files with an added f projector. That projector was set by agreement with VASP, so a repeat in VASP isn't wholly independent.", "warnings": ["The 4f electrons of Tb are held in the core, as for a trivalent atom.", "Nothing tests whether the two crystals would react, or whether this interface could be grown. Other faces, endings or oxygen contents can give very different values."], "substrate": {"formula": "SnSe", "space_group": "Pnma", "lattice_lengths_A": [11.486, 4.112, 4.608], "face": "(100)", "cells_in_the_ending": 1, "outer_planes_before_relaxing": "Sn, Se at 0.3 Å, Se at 2.7 Å", "hse06_gap_eV": 0.98, "spin_orbit_coupling_included": true, "bare_ionisation_energy_eV": 4.72, "bare_electron_affinity_eV": 3.74}, "film": {"formula": "RbTbSe2", "space_group": "R-3m", "lattice_lengths_A": [4.215, 4.215, 23.7], "face": "(10-14)", "cells_in_the_ending": 1, "outer_planes_before_relaxing": "RbTbSe, Se at 0.4 Å", "hse06_gap_eV": 2.54, "spin_orbit_coupling_included": true, "bare_ionisation_energy_eV": 4.78, "bare_electron_affinity_eV": 2.24}, "fit": "1 cell of RbTbSe₂(10-14) on 2 of SnSe(100), with [1-210] along [010], in 37.9 Å² and 56 atoms; the film is strained by −0.7% and −2.4% in the plane and +0.6% along its normal", "values": {"valence_offset_eV": -0.62, "conduction_offset_eV": 0.94, "work_of_separation_J_per_m2": 0.49, "shortest_distance_across_A": 2.97, "interface_dipole_eV": -0.56, "alignment": "straddling (type I), with the lower conduction edge in SnSe and the higher valence edge in SnSe"}, "standard_errors": {}, "definitions": {"valence_offset_eV": "The film's valence edge less the substrate's.", "conduction_offset_eV": "The film's conduction edge less the substrate's.", "work_of_separation_J_per_m2": "The energy to part the interface into two relaxed slabs, with the film still strained.", "shortest_distance_across_A": "The shortest distance between an atom of the substrate and one of the film.", "interface_dipole_eV": "How far joining raises the film's levels against the substrate's, from where a common vacuum level puts them."}, "search": ["the learned potential PET-MAD, with D3's dispersion, relaxed 32 placings, and has a work of separation of 0.52 J/m² for this one", "SnSe ends, before relaxing and in one cell of its face, in Sn, Se at 0.3 Å, Se at 2.7 Å", "RbTbSe₂ ends, before relaxing and in one cell of its face, in RbTbSe, Se at 0.4 Å", "the potential has no spin, and was given Y in place of Tb"], "other_endings": [], "bonding": "shortest distance across 2.97 Å (Se–Sn, the film's atom first); contacts within 1.17 times their covalent radii and 0.7 Å of both atoms' shortest: Se–Sn 2.6 per nm² at 2.97 Å, Tb–Se 2.6 per nm² at 3.17 Å, Rb–Se 2.6 per nm² at 3.34 Å", "structure": {"cell_A": [[4.112, 0.0, 0.0], [0.0, 9.216, 0.0], [0.0, 0.0, 53.76]], "symbols": "Sn Se Se Sn Sn Se Se Sn Sn Se Se Sn Sn Se Se Sn Sn Se Se Sn Sn Se Se Sn Sn Se Se Sn Sn Se Se Sn Se Rb Tb Se Se Rb Tb Se Se Rb Tb Se Se Rb Tb Se Se Rb Tb Se Se Rb Tb Se", "substrate_atoms": 32, "positions_from_the_learned_potential_A": [[3.07, 4.13, 7.19], [1.01, 2.27, 7.5], [3.07, 4.58, 9.89], [1.01, 1.81, 10.19], [3.08, 2.87, 12.95], [1.03, 0.09, 13.29], [3.08, 2.39, 15.68], [1.03, 0.56, 16.01], [3.08, 4.04, 18.7], [1.03, 2.22, 19.03], [3.08, 4.52, 21.42], [1.03, 1.74, 21.76], [3.11, 3.06, 24.62], [1.05, 0.27, 24.63], [3.11, 2.45, 27.32], [1.06, 0.54, 27.53], [3.07, 8.73, 7.19], [1.01, 6.88, 7.5], [3.07, 9.18, 9.89], [1.01, 6.42, 10.19], [3.08, 7.48, 12.95], [1.03, 4.7, 13.29], [3.08, 7.0, 15.68], [1.03, 5.17, 16.01], [3.08, 8.65, 18.7], [1.03, 6.82, 19.03], [3.08, 9.13, 21.42], [1.03, 6.35, 21.76], [3.11, 7.73, 24.3], [1.05, 4.91, 24.91], [3.11, 7.15, 27.66], [1.05, 5.26, 27.66], [3.12, 5.51, 46.55], [1.07, 2.79, 46.57], [1.06, 7.33, 46.05], [3.12, 0.12, 46.08], [1.07, 7.39, 43.28], [3.13, 4.72, 43.22], [3.12, 0.19, 43.19], [1.07, 2.12, 42.98], [3.12, 0.09, 40.28], [1.07, 6.66, 40.06], [1.07, 2.06, 40.06], [3.12, 4.02, 39.84], [1.07, 1.99, 37.15], [3.12, 8.56, 36.93], [3.12, 3.96, 36.93], [1.07, 5.92, 36.71], [3.12, 3.88, 34.04], [1.07, 1.25, 33.78], [1.06, 5.85, 33.82], [3.12, 7.82, 33.6], [1.06, 5.77, 30.97], [3.12, 3.16, 30.57], [3.11, 7.72, 30.71], [1.06, 0.44, 30.5]], "relaxed_positions_A": [[3.07, 4.13, 7.19], [1.01, 2.27, 7.5], [3.07, 4.58, 9.89], [1.01, 1.81, 10.19], [3.08, 2.87, 12.95], [1.03, 0.09, 13.29], [3.08, 2.39, 15.68], [1.03, 0.56, 16.01], [3.08, 4.04, 18.7], [1.03, 2.22, 19.03], [3.08, 4.52, 21.42], [1.03, 1.74, 21.76], [3.1, 3.01, 24.58], [1.04, 0.21, 24.6], [3.1, 2.42, 27.26], [1.05, 0.52, 27.48], [3.07, 8.73, 7.19], [1.01, 6.88, 7.5], [3.07, 9.18, 9.89], [1.01, 6.42, 10.19], [3.08, 7.48, 12.95], [1.03, 4.7, 13.29], [3.08, 7.0, 15.68], [1.03, 5.17, 16.01], [3.08, 8.65, 18.7], [1.03, 6.82, 19.03], [3.08, 9.13, 21.42], [1.03, 6.35, 21.76], [3.1, 7.64, 24.39], [1.04, 4.86, 24.89], [3.1, 7.14, 27.57], [1.05, 5.23, 27.63], [3.11, 5.49, 46.5], [1.06, 2.78, 46.52], [1.06, 7.32, 46.0], [3.12, 0.11, 46.03], [1.06, 7.37, 43.24], [3.12, 4.71, 43.17], [3.11, 0.17, 43.14], [1.06, 2.11, 42.93], [3.11, 0.08, 40.23], [1.06, 6.65, 40.01], [1.06, 2.04, 40.01], [3.12, 4.0, 39.79], [1.06, 1.98, 37.1], [3.12, 8.55, 36.88], [3.12, 3.94, 36.88], [1.06, 5.91, 36.66], [3.12, 3.87, 33.98], [1.06, 1.25, 33.76], [1.06, 5.84, 33.78], [3.12, 7.82, 33.55], [1.06, 5.78, 30.9], [3.11, 3.17, 30.52], [3.11, 7.74, 30.68], [1.06, 0.48, 30.45]], "largest_force_eV_per_A": 0.046}, "run_times": ["structure search with the learned potential PET-MAD and D3 (56 atoms): 89 s on 16 vCPUs (AMD EPYC).", "r²SCAN+rVV10 potentials and edges of a bulk crystal in our DFT code, 2 runs (4 to 8 atoms): 6 to 18 s each on 16 vCPUs (AMD EPYC).", "HSE06 band edges of a bulk crystal in our DFT code (8 atoms): 15 s on 16 vCPUs (AMD EPYC).", "HSE06 band edges of a bulk crystal in our DFT code (4 atoms): 34 s on 16 vCPUs (AMD EPYC).", "r²SCAN+rVV10 relaxation of a slab in our DFT code, 3 runs (24 to 56 atoms): 31 to 167 s each on 16 vCPUs (AMD EPYC, Intel Xeon).", "r²SCAN+rVV10 single point of a slab in our DFT code, 3 runs (24 to 56 atoms): 17 to 42 s each on 16 vCPUs (AMD EPYC, Intel Xeon)."]}